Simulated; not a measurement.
{"property": "binding of a point defect to a dislocation", "host": "Ag", "host_structure": "fcc", "dislocation": "1/2⟨110⟩ edge dislocation", "burgers_vector": "1/2⟨110⟩, 2.87 Å long", "line": "⟨112⟩", "glide_plane": "{111}", "defect": "interstitial F", "series": ["Interstitials at the 1/2⟨110⟩ edge dislocation in Ag, by defect", "Interstitial F at the dislocations of Ag, by dislocation", "Interstitial F at the 1/2⟨110⟩ edge dislocation in fcc elements, by host"], "definition": "The defect's energy in the perfect crystal less that at its best place found at the core, each over the same cell without it, so that a positive value means attraction. The defect is defined by the atoms added and removed, and may take any shape.", "cell": "A periodic cell of 744 atoms, 9.9 Å long along the line, has two straight dislocations of opposite sign. Each lies 25 Å from the nearest other, and the cell was strained to cancel its mean normal stresses across the line, which leaves shear stresses of up to 0.5 GPa. Like dislocations repeat every 45 Å on a glide plane, which makes a split or spread core narrower than a lone one. One dislocation takes the defect.", "method": "Plane-wave PAW DFT in our DFT code, at 0 K, with no vibrations or spin–orbit coupling. Every run has a cutoff of 330 eV (the middle of its fade, and below the program's default for many elements), with our DFT code's larger frozen core for Ag, and Gaussian smearing of 0.25 eV. PBEsol relaxed the structures, at its own lattice. The values in r²SCAN and RPBE are single points on those, scaled to each one's own volume. Each supercell's energy follows our DFT code's search for lower electronic states, magnetic ones included. The reference is a perfect supercell of 288 atoms with the same length along the line. Forces are under 0.02 eV/Å, with the atoms over 11 Å across the line from the defect held, on a 1×1×2 k-mesh that is shifted by a quarter step. Half-shifted meshes of 2×2×6 and 3×3×6 in the two cells, run from the same moments with no new search, change PBEsol's binding by -0.04 eV, which is added to each method's value. They also decide between places within 0.08 eV.", "search": "At the core the learned potential PET-MAD made 72 relaxations, from unlike hollows and other places and from random leaps. DFT relaxed 4 structures: the lowest of those. The perfect crystal was searched likewise, with 3 in DFT.", "known_errors": "This kind of calculation narrowly missed its check against measurements. r²SCAN gave 9 of 13 bindings within a factor of 1.5 (median error 18%), while H in Al, N in Fe, O in Ta and Ag in Al were 36 to 70% too weak. Differences between like cases had 13 of 16 signs right, but a median error of 53%, where 50% was allowed. That covers only the hosts Al, Fe, Ni, Cu, Ag, Ta and W. In a test with embedded-atom potentials, this cell bound a vacancy 16% more strongly in Al and 26% more strongly in Cu than a cell over twice as wide. In 5 DFT repeats, a line at least half as long again changed the binding by 0.015 eV (3%) on average. In 11 random cases, a search twice as wide and from another seed changed none by over 0.03 eV (3%). On nine bindings in Al, Cu, Mo and W, eight of them in smaller cells, r²SCAN in VASP differed by 0.012 eV (2%) on average, and by at most 0.035 eV (9%). On 27 in Al, Nb and Ta it differed by 0.029 eV (4%) on average, and most for Fe, whose moments differed too: by 0.12 eV (14%) in Ta, and by 0.23 eV in Nb, where our DFT code found no binding. In 58 tests of r²SCAN, PBEsol and RPBE on small cells, these settings gave forces within 0.5% of those at 600 eV with the default cores.", "binding_energy_eV": {"PBEsol": 0.77, "r²SCAN": 0.66, "RPBE": 0.61}, "agreement": "All find attraction. They span 0.16 eV, or 24% of their mean size.", "by_place": {"about": "PBEsol's binding at each unlike place that it relaxed, on the relaxations' mesh, plus the finer meshes' change of the best place's binding. So the other rows can be 0.1 eV off.", "columns": ["x from the core's middle (Å)", "y", "the clean site's volume (% over the crystal's)", "nearest atoms", "binding (eV)"], "rows": [[-4.8, 1.5, 2.6, "5 Ag at 2.21–2.54 Å", 0.77], [-5.8, 2.1, 4.3, "5 Ag at 2.22–2.43 Å", 0.73], [-5.9, 1.2, 1.8, "4 Ag at 2.19–2.41 Å", 0.67]]}, "structures_in_PBEsol": {"about": "Of the main states. Atoms are given in Å from the guest, with z along the line, and at the core y normal to {111}. The crystal's nearest neighbours are 2.87 Å apart. An interstitial's clean site is the six nearest atoms of the clean cell. A Löwdin charge depends on its basis, and suits only a comparison of the two places.", "clean_core": {"atoms_unlike_the_crystal's_by_common_neighbour_analysis_in_4.96_ang_of_line": {"hcp": 12, "other": 9}}, "at_the_core": {"ang_from_the_core's_middle": 5.0, "side": "away from the extra half-plane (stretched)", "clean_site's_Voronoi_volume_percent_over_the_crystal's": 2.6, "nearest_atoms": "5 Ag at 2.21–2.54 Å", "host_atoms_that_moved_over_0.3_bonds": 0, "Lowdin_charge_e": -0.65, "moment_added_to_the_cell_muB": 0.0, "atoms": ["F 0.00 0.00 0.00", "Ag -1.89 -0.01 -1.16", "Ag 0.45 0.00 2.22", "Ag 2.15 0.00 -0.79", "Ag 0.29 2.37 -0.12", "Ag 0.70 -2.41 0.43", "Ag -2.05 -2.34 0.53", "Ag -0.68 -2.40 -2.01", "Ag 0.14 0.00 -3.28", "Ag -2.99 0.11 1.53", "Ag -1.27 2.30 2.33", "Ag -2.81 2.42 -0.16", "Ag -1.30 2.33 -2.64", "Ag 2.04 -2.37 -2.16", "Ag 3.38 0.02 1.83", "Ag 1.77 2.23 -2.59", "Ag 1.85 2.34 2.44", "Ag -0.70 -2.41 2.96", "Ag 3.35 2.33 -0.03", "Ag 3.43 -2.35 0.30", "Ag 2.05 -2.35 2.84"]}, "in_the_perfect_crystal": {"nearest_atoms": "6 Ag at 2.29–2.30 Å", "host_atoms_that_moved_over_0.3_bonds": 0, "Lowdin_charge_e": -0.66, "moment_added_to_the_cell_muB": 0.0, "atoms": ["F 0.00 0.00 0.00", "Ag 0.00 -1.33 -1.86", "Ag 0.00 1.34 1.86", "Ag -1.63 -1.32 0.93", "Ag 1.63 -1.32 0.93", "Ag 1.62 1.33 -0.93", "Ag -1.63 1.33 -0.93", "Ag 0.00 -1.16 3.30", "Ag 0.00 1.17 -3.29", "Ag 2.87 -1.17 -1.65", "Ag 2.87 1.18 1.65", "Ag -2.88 -1.17 -1.65", "Ag 0.00 -3.52 0.01", "Ag -2.88 1.18 1.65", "Ag 0.00 3.53 -0.01"]}}, "run_times": ["PBEsol relaxation of the host alone in the dipole's cell, with a search for lower electronic states, in our DFT code (744 atoms): 207 s on one H200.", "a search of a defect's sites and shapes, with the learned potential PET-MAD, 2 runs (288 to 744 atoms): 384 to 391 s each on 16 vCPUs (AMD EPYC).", "PBEsol relaxation of the defect in the dipole's cell, with a search for lower electronic states, in our DFT code, 4 runs (745 atoms): 205 to 217 s each on one H100.", "PBEsol single point of the host alone in the dipole's cell, on a finer mesh, in our DFT code (744 atoms): 96 s on one H200.", "PBEsol single point of the defect in the dipole's cell, on a finer mesh, in our DFT code, 2 runs (745 atoms): 205 to 206 s each on one H100.", "r²SCAN single point of the defect in the dipole's cell, with a search for lower electronic states, in our DFT code (745 atoms): 314 s on one H100.", "r²SCAN single point of the host alone in the dipole's cell, with a search for lower electronic states, in our DFT code (744 atoms): 300 s on one H100.", "RPBE single point of the defect in the dipole's cell, with a search for lower electronic states, in our DFT code (745 atoms): 202 s on one H100.", "RPBE single point of the host alone in the dipole's cell, with a search for lower electronic states, in our DFT code (744 atoms): 197 s on one H200.", "PBEsol relaxation of the host alone in the perfect supercell, with a search for lower electronic states, in our DFT code (288 atoms): 394 s on 32 vCPUs (AMD EPYC).", "PBEsol relaxation of the defect in the perfect supercell, with a search for lower electronic states, in our DFT code, 3 runs (289 atoms): 30 to 32 s each on one H100.", "PBEsol single point of the host alone in the perfect supercell, on a finer mesh, in our DFT code (288 atoms): 27 s on one H200.", "PBEsol single point of the defect in the perfect supercell, on a finer mesh, in our DFT code (289 atoms): 27 s on one H100.", "r²SCAN single point of the defect in the perfect supercell, with a search for lower electronic states, in our DFT code (289 atoms): 49 s on one H100.", "r²SCAN single point of the host alone in the perfect supercell, with a search for lower electronic states, in our DFT code (288 atoms): 821 s on 32 vCPUs (AMD EPYC).", "RPBE single point of the defect in the perfect supercell, with a search for lower electronic states, in our DFT code (289 atoms): 27 s on one H100.", "RPBE single point of the host alone in the perfect supercell, with a search for lower electronic states, in our DFT code (288 atoms): 510 s on 32 vCPUs (AMD EPYC)."]}